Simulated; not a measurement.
{"formula": "Nb5W4Mn", "space_group": "P4/mmm", "property": "Bader charges", "method": {"name": "r²SCAN, with Bader's analysis of the density", "program": "our DFT code", "known_error": "In our tests on over 100 crystals, our DFT code's and VASP's mean charges of an element differed by 0.01 e in the median, and by about 0.3 e at most, in perchlorates, where our DFT code's match a calculation with all the electrons."}, "notes": ["Sites are numbered by element in the order of the structure's list, and are given only where an element's atoms differ by 0.05 e or more.", "A Bader charge is not an oxidation state: in a salt it's usually smaller, and in an alloy it also counts how the atoms share the space.", "Our own script averages the atoms' charges, and gives any maximum of the density on a bond between two like atoms of a non-metal or metalloid to those atoms.", "Electrons between the atoms, as in an electride, count as an atom's unless the density has a maximum there.", "The values leave out spin–orbit coupling.", "The remaining notes are on the crystal's structure and ground state.", "r²SCAN can give a metal moments that are too large, or that the real one lacks, and can choose the wrong order."], "structure": {"cell": {"a": 3.216, "c": 16.013}, "sites": [["Nb", "1a", 0, 0, 0], ["Nb", "2g", 0, 0, 0.2026], ["Nb", "2g", 0, 0, 0.4031], ["W", "2h", 0.5, 0.5, 0.101], ["W", "2h", 0.5, 0.5, 0.3038], ["Mn", "1d", 0.5, 0.5, 0.5]], "relaxed_in": "r²SCAN", "starting_structure": "a guess, made by putting other elements into a known structure and scaling its cell"}, "values": {"mean_charges_e": {"Nb": 0.65, "W": -0.71, "Mn": -0.43}, "charges_of_unlike_sites_e": {"Nb1": 0.69, "Nb2": 0.69, "Nb3": 0.6}, "mean_basin_volumes_Å3": {"Nb": 14.7, "W": 19.3, "Mn": 15.0}}, "ground_state": {"method": "r²SCAN", "program": "our DFT code", "energy_above_hull_meV_per_atom": 50, "magnetic_order": "ferrimagnetic"}, "run_times": {"this_property": ["Our DFT code, r²SCAN single point with Bader charges, 2 runs (10 atoms, 512 k-points, spin-polarised): 1.8 to 3.9 min each on 4 vCPUs (AMD EPYC)."]}}